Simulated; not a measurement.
{"material": "Pmc2₁ ScAlN₂(100) [wurtzite (11-20)] on P-4m2 CdZnTe₂(100) [zincblende (110)]", "family": "junctions of semiconductors and insulators", "design": {"substrate": "CdZnTe2", "film": "ScAlN2", "fit": 1}, "method": "One abrupt interface between two stoichiometric slabs in vacuum, at 0 K, with the film strained to the substrate. Indices are on the axes of each space group's standard setting. Each crystal was relaxed beforehand in r²SCAN+rVV10 in VASP. The learned potential PET-MAD ranked its faces and endings, and with D3 chose the arrangement, and but for magnetic metals and some other magnets set the film's thinning and inner displacements and each slab's far face, which DFT holds as they are. r²SCAN+rVV10 in our DFT code (PAW, 480 eV, dipole correction) relaxed up to 6 Å on each side of the interface, and the same atoms of each slab alone, for up to three pairs of endings. The values are those of the pair with the highest work of separation less the cost of its two cuts, which is the potential's less what the bare slabs gain in DFT. Band edges are those of the unstrained bulk crystals in HSE06, plus any spin–orbit shift from r²SCAN in VASP, lined up by the atoms' potentials in each slab's middle, and followed to the interface along any field there.", "check_against_measurements": {"summary": "The valence offsets were compared with published measurements on 103 pairs, whatever face was measured, and the conduction offsets on 40, many of them derived from measured gaps. They were 0.91 and 0.93 eV off (root mean square). Half of the valence offsets were within 0.38 eV, but 19 missed by over 1 eV, and the worst by 3.9 eV. Sorted afterwards, those with a face that is said to be made neutral by a partly filled plane, or with a warning of a field, did no better than predicting no change, and those with a gap of over 6 eV were about 1.2 eV off. The work and the dipole are unchecked. About a fifth of the library was added after this comparison: most of its magnets, ordered alloys and semimetals, every crystal of over 24 atoms, and those with Pr, Nd or a noble gas.", "properties": {"valence offset": {"bar": "missed, with a mean error in a change of 0.92 eV, against a bar of 0.35 and 1.76 for predicting no change", "least_change_taken_as_resolved": "0.95 eV"}, "conduction offset": {"bar": "missed, with a mean error in a change of 0.70 eV, against a bar of 0.35 and 1.42 for predicting no change", "least_change_taken_as_resolved": "0.95 eV"}}}, "warnings": ["Under this face, CdZnTe₂'s ordered cell has planes with unlike shares of Cd and Zn, where a random alloy's are alike. So its bare levels and the values belong to this ordering and ending, and needn't be the alloy's.", "Under this face, ScAlN₂'s ordered cell has planes with unlike shares of Sc and Al, where a random alloy's are alike. So its bare levels and the values belong to this ordering and ending, and needn't be the alloy's.", "CdZnTe₂ is a small ordered cell, which stands for a crystal whose mixed atoms are usually disordered. Its gap and band edges may differ from a random one's by a few tenths of an eV.", "ScAlN₂ is a small ordered cell, which stands for a crystal whose mixed atoms are usually disordered. Its gap and band edges may differ from a random one's by a few tenths of an eV.", "Nothing tests how far the two crystals would react in time, or whether this interface could be grown. Other faces, endings or oxygen contents can give very different values."], "caution": "Some of these results are doubtful; see the notes after them.", "substrate": {"formula": "CdZnTe2", "space_group": "P-4m2", "lattice_lengths_A": [4.431, 4.431, 6.381], "face": "(100)", "cells_in_the_ending": 1, "outer_planes_before_relaxing": "CdTe, ZnTe at 2.2 Å", "on_the_relaxed_bare_face": "each element's outermost atom lies at a depth of 0.0 Å for Te, 0.7 Å for Cd and 2.3 Å for Zn", "hse06_gap_eV": 1.53, "r2scan_rvv10_gap_without_spin_orbit_coupling_eV": 1.36, "spin_orbit_coupling_included": true, "bare_ionisation_energy_eV": 5.32, "bare_electron_affinity_eV": 3.79}, "film": {"formula": "ScAlN2", "space_group": "Pmc2_1", "lattice_lengths_A": [3.322, 5.916, 4.934], "face": "(100)", "cells_in_the_ending": 1, "outer_planes_before_relaxing": "Sc₂N₂, Al₂N₂ at 1.7 Å", "on_the_relaxed_bare_face": "each element's outermost atom lies at a depth of 0.0 Å for Sc, 0.1 Å for N and 1.7 Å for Al", "note": "The lattice lengths are the unstrained crystal's, and the bare levels the strained film's.", "hse06_gap_eV": 4.21, "r2scan_rvv10_gap_without_spin_orbit_coupling_eV": 3.37, "spin_orbit_coupling_included": false, "bare_ionisation_energy_eV": 3.93, "bare_electron_affinity_eV": -0.28}, "fit": "4 cells of ScAlN₂(100) on 4 of CdZnTe₂(100), with [01-1] along [011], in 113.1 Å² and 272 atoms; the film is strained by +1.3% and −4.4% in the plane and +1.8% along its normal", "values": {"valence_offset_eV": -0.63, "conduction_offset_eV": 2.05, "work_of_separation_J_per_m2": 0.73, "shortest_distance_across_A": 2.18, "interface_dipole_eV": -2.02, "alignment": "straddling (type I), with the lower conduction edge in CdZnTe₂ and the higher valence edge in CdZnTe₂"}, "standard_errors": {}, "definitions": {"valence_offset_eV": "The film's valence edge less the substrate's.", "conduction_offset_eV": "The film's conduction edge less the substrate's.", "work_of_separation_J_per_m2": "The energy to part the interface into two relaxed slabs, with the film still strained.", "shortest_distance_across_A": "The shortest distance between an atom of the substrate and one of the film.", "interface_dipole_eV": "How far joining raises the film's levels against the substrate's, from where a common vacuum level puts them."}, "search": ["the learned potential PET-MAD, with D3's dispersion, relaxed 64 placings of 4 pairs of endings, and has a work of separation of 0.73 J/m² for this one", "CdZnTe₂ ends, before relaxing and in one cell of its face, in CdTe, ZnTe at 2.2 Å", "ScAlN₂ ends, before relaxing and in one cell of its face, in Sc₂N₂, Al₂N₂ at 1.7 Å", "CdZnTe₂'s indices are on its ordered cell's axes, and its (100) is the (110) face of its parent zincblende", "ScAlN₂'s indices are on its ordered cell's axes, and its (100) is the (11-20) face of its parent wurtzite"], "other_endings": ["in the same DFT with CdZnTe₂ ending in ZnTe, CdTe at 2.2 Å, which ranks 0.11 J/m² behind: valence offset −0.01 eV, conduction offset +2.67 eV, dipole −1.50 eV and work of separation 0.62 J/m², with a bare ionisation energy of 5.42 eV for CdZnTe₂ and N–Zn nearest across (its joined cell's furthest atom, of Zn, moved 1.02 Å; less sure, for states deep in a bare slab's gap)", "in the same DFT with CdZnTe₂ ending in ZnTe, CdTe at 2.2 Å and ScAlN₂ ending in Al₂N₂, Sc₂N₂ at 1.7 Å, which ranks 0.12 J/m² behind: valence offset −1.98 eV, conduction offset +0.70 eV, dipole −0.56 eV and work of separation 0.60 J/m², with a bare ionisation energy of 5.42 eV for CdZnTe₂, a bare ionisation energy of 6.85 eV for ScAlN₂ and N–Zn nearest across (its joined cell's furthest atom, of Zn, moved 1.33 Å; less sure, for a rearranged joined cell)"], "bonding": "shortest distance across 2.18 Å (N–Cd, the film's atom first); contacts within 1.17 times their covalent radii and 0.7 Å of both atoms' shortest: N–Cd 3.5 per nm² at 2.18–2.32 Å, Sc–Te 5.3 per nm² at 2.88–3.33 Å", "structure": {"cell_A": [[4.431, 6.381, 0.0], [-13.292, 6.381, 0.0], [0.0, 0.0, 56.0]], "symbols": "Zn Te Cd Te Zn Te Cd Te Zn Te Cd Te Zn Te Cd Te Zn Te Cd Te Zn Te Cd Te Zn Te Cd Te Zn Te Cd Te Zn Te Cd Te Zn Te Cd Te Zn Te Cd Te Zn Te Cd Te Zn Te Cd Te Zn Te Cd Te Zn Te Cd Te Zn Te Cd Te Zn Te Cd Te Zn Te Cd Te Zn Te Cd Te Zn Te Cd Te Al Al N N Sc Sc N N Al Al N N Sc Sc N N Al Al N N Sc Sc N N Al Al N N Sc Sc N N Al Al N N Sc Sc N N Al Al N N Sc Sc N N Al Al N N Sc Sc N N Al Al N N Sc Sc N N Al Al N N Sc Sc N N Al Al N N Sc Sc N N Al Al N N Sc Sc N N Al Al N N Sc Sc N N Al Al N N Sc Sc N N Al Al N N Sc Sc N N Al Al N N Sc Sc N N Al Al N N Sc Sc N N Al Al N N Sc Sc N N Al Al N N Sc Sc N N Al Al N N Sc Sc N N Al Al N N Sc Sc N N Al Al N N Sc Sc N N Al Al N N Sc Sc N N Al Al N N Sc Sc N N Al Al N N Sc Sc N N", "substrate_atoms": 80, "positions_from_the_learned_potential_A": [[-6.65, 9.16, 8.21], [-8.86, 8.03, 7.42], [-8.86, 6.47, 9.76], [-6.65, 11.1, 9.93], [-6.65, 9.57, 12.09], [-8.86, 8.11, 12.09], [-8.86, 6.38, 14.3], [-6.65, 11.03, 14.3], [-6.65, 9.57, 16.52], [-8.86, 8.11, 16.52], [-8.86, 6.38, 18.73], [-6.65, 11.03, 18.73], [-6.65, 9.57, 20.95], [-8.86, 8.11, 20.95], [-8.86, 6.45, 23.22], [-6.63, 11.1, 23.12], [-6.7, 9.72, 25.32], [-8.92, 8.22, 25.43], [-7.79, 7.3, 27.79], [-6.63, 10.87, 27.68], [-2.22, 9.16, 8.21], [-4.43, 8.03, 7.42], [-4.43, 6.47, 9.76], [-6.65, 4.72, 9.93], [-6.65, 3.19, 12.09], [-4.43, 8.11, 12.09], [-4.43, 6.38, 14.3], [-6.65, 4.65, 14.3], [-6.65, 3.19, 16.52], [-4.43, 8.11, 16.52], [-4.43, 6.38, 18.73], [-6.65, 4.65, 18.73], [-6.65, 3.19, 20.95], [-4.43, 8.11, 20.95], [-4.42, 6.47, 23.24], [-6.65, 4.74, 23.07], [-2.32, 9.59, 25.16], [-4.47, 8.12, 25.55], [-4.26, 6.14, 27.66], [-6.65, 4.83, 27.23], [-11.08, 9.16, 8.21], [-0.0, 1.64, 7.42], [0.0, 0.09, 9.76], [2.21, 4.72, 9.93], [2.22, 3.19, 12.09], [0.0, 1.73, 12.09], [0.0, 0.0, 14.3], [2.22, 4.65, 14.3], [2.22, 3.19, 16.52], [0.0, 1.73, 16.52], [0.0, 0.0, 18.73], [2.22, 4.65, 18.73], [2.22, 3.19, 20.95], [0.0, 1.73, 20.95], [0.0, 0.06, 23.23], [2.22, 4.68, 23.09], [2.07, 3.19, 25.24], [-0.03, 1.66, 25.55], [-8.88, 12.5, 27.77], [1.92, 5.01, 27.13], [-2.22, 2.78, 8.21], [-0.0, 8.03, 7.42], [0.0, 6.47, 9.76], [-2.22, 4.72, 9.93], [-2.22, 3.19, 12.09], [0.0, 8.11, 12.09], [0.0, 6.38, 14.3], [-2.22, 4.65, 14.3], [-2.22, 3.19, 16.52], [0.0, 8.11, 16.52], [0.0, 6.38, 18.73], [-2.22, 4.65, 18.73], [-2.22, 3.19, 20.95], [0.0, 8.11, 20.95], [0.05, 6.44, 23.23], [-2.19, 4.75, 23.05], [-2.18, 3.33, 25.21], [-0.03, 8.29, 25.39], [0.78, 7.47, 27.92], [-1.89, 4.68, 27.4], [-8.07, 12.28, 48.26], [-11.65, 8.68, 48.27], [-7.85, 10.55, 48.58], [-11.12, 7.0, 48.56], [-8.66, 9.73, 46.91], [-10.01, 6.79, 46.9], [4.08, 6.1, 46.81], [-9.64, 4.66, 46.83], [-8.27, 12.3, 45.14], [-11.48, 8.82, 45.15], [-7.79, 10.49, 45.2], [-11.15, 6.96, 45.19], [-8.62, 9.72, 43.49], [-10.05, 6.78, 43.49], [4.07, 6.06, 43.48], [-9.61, 4.64, 43.49], [-8.28, 12.29, 41.79], [-11.47, 8.82, 41.8], [-7.78, 10.5, 41.8], [-11.16, 6.95, 41.8], [-8.62, 9.72, 40.1], [-10.05, 6.78, 40.11], [4.07, 6.06, 40.1], [-9.61, 4.64, 40.1], [-8.28, 12.29, 38.41], [-11.47, 8.82, 38.41], [-7.78, 10.5, 38.41], [-11.16, 6.95, 38.41], [-8.62, 9.72, 36.72], [-10.05, 6.78, 36.72], [4.07, 6.06, 36.72], [-9.61, 4.64, 36.72], [-8.28, 12.29, 35.03], [-11.47, 8.82, 35.03], [-7.78, 10.5, 35.03], [-11.16, 6.95, 35.03], [-8.64, 9.77, 33.3], [-10.06, 6.8, 33.33], [4.08, 6.06, 33.32], [-9.63, 4.66, 33.4], [-8.3, 12.37, 31.6], [-11.42, 8.86, 31.67], [-7.78, 10.56, 31.55], [-11.13, 6.98, 31.57], [-8.58, 9.69, 29.88], [-10.04, 6.54, 29.92], [3.96, 6.36, 30.01], [-9.38, 4.64, 30.3], [-1.42, 9.09, 48.26], [-5.01, 5.49, 48.27], [-1.2, 7.36, 48.58], [-4.48, 3.81, 48.56], [-2.02, 6.54, 46.91], [-3.36, 3.6, 46.9], [-2.57, 9.29, 46.81], [-2.99, 1.47, 46.83], [-1.62, 9.11, 45.14], [-4.84, 5.63, 45.15], [-1.14, 7.3, 45.2], [-4.5, 3.77, 45.19], [-1.98, 6.53, 43.49], [-3.4, 3.59, 43.49], [-2.57, 9.25, 43.48], [-2.96, 1.45, 43.49], [-1.64, 9.1, 41.79], [-4.83, 5.63, 41.8], [-1.13, 7.31, 41.8], [-4.52, 3.76, 41.8], [-1.98, 6.53, 40.1], [-3.4, 3.59, 40.11], [-2.57, 9.25, 40.1], [-2.96, 1.45, 40.1], [-1.64, 9.1, 38.41], [-4.83, 5.63, 38.41], [-1.13, 7.31, 38.41], [-4.52, 3.76, 38.41], [-1.98, 6.53, 36.72], [-3.4, 3.59, 36.72], [-2.57, 9.25, 36.72], [-2.96, 1.45, 36.72], [-1.64, 9.1, 35.03], [-4.83, 5.63, 35.03], [-1.13, 7.31, 35.03], [-4.52, 3.76, 35.03], [-2.0, 6.51, 33.38], [-3.42, 3.62, 33.29], [-2.61, 9.24, 33.4], [-2.97, 1.48, 33.32], [-1.68, 9.05, 31.74], [-4.87, 5.69, 31.66], [-1.14, 7.27, 31.68], [-4.62, 3.8, 31.62], [-2.1, 6.58, 30.02], [-3.55, 3.8, 29.89], [-2.71, 9.05, 30.18], [-3.09, 1.65, 29.95], [-6.96, 7.5, 48.26], [-6.11, 10.28, 48.27], [-6.74, 5.76, 48.58], [-5.58, 8.6, 48.56], [-7.56, 4.94, 46.91], [-4.47, 8.39, 46.9], [-8.1, 7.69, 46.81], [-4.1, 6.25, 46.83], [-7.16, 7.51, 45.14], [-5.94, 10.41, 45.15], [-6.68, 5.71, 45.2], [-5.61, 8.56, 45.19], [-7.52, 4.94, 43.49], [-4.51, 8.38, 43.49], [-8.11, 7.65, 43.48], [-4.07, 6.23, 43.49], [-7.17, 7.51, 41.79], [-5.93, 10.42, 41.8], [-6.67, 5.72, 41.8], [-5.62, 8.55, 41.8], [-7.52, 4.94, 40.1], [-4.51, 8.38, 40.11], [-8.11, 7.65, 40.1], [-4.07, 6.23, 40.1], [-7.17, 7.51, 38.41], [-5.93, 10.42, 38.41], [-6.67, 5.72, 38.41], [-5.62, 8.55, 38.41], [-7.52, 4.94, 36.72], [-4.51, 8.38, 36.72], [-8.11, 7.65, 36.72], [-4.07, 6.23, 36.72], [-7.17, 7.51, 35.03], [-5.93, 10.42, 35.03], [-6.67, 5.72, 35.03], [-5.62, 8.55, 35.03], [-7.54, 4.93, 33.35], [-4.52, 8.36, 33.34], [-8.13, 7.67, 33.33], [-4.09, 6.24, 33.34], [-7.22, 7.47, 31.64], [-5.94, 10.43, 31.76], [-6.7, 5.71, 31.65], [-5.69, 8.55, 31.64], [-7.41, 4.73, 30.0], [-4.61, 8.55, 29.93], [-8.2, 7.6, 29.93], [-4.16, 6.36, 29.98], [-0.32, 4.31, 48.26], [0.53, 7.09, 48.27], [-0.09, 2.57, 48.58], [1.06, 5.41, 48.56], [-0.91, 1.75, 46.91], [2.18, 5.2, 46.9], [-1.46, 4.5, 46.81], [-10.74, 9.44, 46.83], [-0.51, 4.32, 45.14], [0.7, 7.22, 45.15], [-0.04, 2.52, 45.2], [1.04, 5.37, 45.19], [-0.87, 1.75, 43.49], [2.14, 5.19, 43.49], [-1.46, 4.46, 43.48], [-10.72, 9.42, 43.49], [-0.53, 4.32, 41.79], [0.71, 7.23, 41.8], [-0.02, 2.53, 41.8], [1.02, 5.36, 41.8], [-0.87, 1.75, 40.1], [2.14, 5.19, 40.11], [-1.46, 4.46, 40.1], [-10.72, 9.42, 40.1], [-0.53, 4.32, 38.41], [0.71, 7.23, 38.41], [-0.02, 2.53, 38.41], [1.02, 5.36, 38.41], [-0.87, 1.75, 36.72], [2.14, 5.19, 36.72], [-1.46, 4.46, 36.72], [-10.72, 9.42, 36.72], [-0.53, 4.32, 35.03], [0.71, 7.23, 35.03], [-0.02, 2.53, 35.03], [1.02, 5.36, 35.03], [-0.87, 1.77, 33.34], [2.14, 5.2, 33.33], [-1.48, 4.46, 33.43], [-10.72, 9.44, 33.39], [-0.55, 4.38, 31.78], [0.69, 7.27, 31.64], [-0.0, 2.57, 31.63], [1.02, 5.42, 31.61], [-1.0, 2.03, 29.96], [2.2, 5.17, 29.96], [-1.79, 4.5, 30.43], [-10.52, 9.65, 30.26]], "relaxed_positions_A": [[-6.65, 9.16, 8.21], [-8.86, 8.03, 7.42], [-8.86, 6.47, 9.76], [-6.65, 11.1, 9.93], [-6.65, 9.57, 12.09], [-8.86, 8.11, 12.09], [-8.86, 6.38, 14.3], [-6.65, 11.03, 14.3], [-6.65, 9.57, 16.52], [-8.86, 8.11, 16.52], [-8.86, 6.38, 18.73], [-6.65, 11.03, 18.73], [-6.65, 9.57, 20.95], [-8.86, 8.11, 20.95], [-8.88, 6.44, 23.23], [-6.65, 11.08, 23.11], [-6.75, 9.64, 25.28], [-8.99, 8.18, 25.45], [-7.71, 7.45, 27.85], [-6.65, 10.74, 27.65], [-2.22, 9.16, 8.21], [-4.43, 8.03, 7.42], [-4.43, 6.47, 9.76], [-6.65, 4.72, 9.93], [-6.65, 3.19, 12.09], [-4.43, 8.11, 12.09], [-4.43, 6.38, 14.3], [-6.65, 4.65, 14.3], [-6.65, 3.19, 16.52], [-4.43, 8.11, 16.52], [-4.43, 6.38, 18.73], [-6.65, 4.65, 18.73], [-6.65, 3.19, 20.95], [-4.43, 8.11, 20.95], [-4.42, 6.47, 23.26], [-6.66, 4.75, 23.05], [-2.35, 9.62, 25.16], [-4.47, 8.11, 25.56], [-4.28, 6.08, 27.7], [-6.73, 4.91, 27.2], [-11.08, 9.16, 8.21], [-0.0, 1.64, 7.42], [0.0, 0.09, 9.76], [2.21, 4.72, 9.93], [2.22, 3.19, 12.09], [0.0, 1.73, 12.09], [0.0, 0.0, 14.3], [2.22, 4.65, 14.3], [2.22, 3.19, 16.52], [0.0, 1.73, 16.52], [0.0, 0.0, 18.73], [2.22, 4.65, 18.73], [2.22, 3.19, 20.95], [0.0, 1.73, 20.95], [-0.01, 0.06, 23.25], [2.21, 4.69, 23.09], [2.04, 3.19, 25.24], [-0.05, 1.65, 25.57], [-8.87, 12.44, 27.78], [1.88, 5.04, 27.11], [-2.22, 2.78, 8.21], [-0.0, 8.03, 7.42], [0.0, 6.47, 9.76], [-2.22, 4.72, 9.93], [-2.22, 3.19, 12.09], [0.0, 8.11, 12.09], [0.0, 6.38, 14.3], [-2.22, 4.65, 14.3], [-2.22, 3.19, 16.52], [0.0, 8.11, 16.52], [0.0, 6.38, 18.73], [-2.22, 4.65, 18.73], [-2.22, 3.19, 20.95], [0.0, 8.11, 20.95], [0.03, 6.44, 23.24], [-2.2, 4.74, 23.04], [-2.24, 3.28, 25.19], [-0.09, 8.27, 25.41], [0.81, 7.55, 27.95], [-1.92, 4.63, 27.35], [-8.06, 12.29, 48.26], [-11.64, 8.69, 48.27], [-7.83, 10.56, 48.59], [-11.11, 7.01, 48.56], [-8.65, 9.74, 46.91], [-9.99, 6.8, 46.9], [4.09, 6.1, 46.81], [-9.62, 4.67, 46.83], [-8.25, 12.31, 45.14], [-11.47, 8.83, 45.15], [-7.77, 10.5, 45.2], [-11.13, 6.97, 45.19], [-8.61, 9.73, 43.49], [-10.03, 6.79, 43.49], [4.09, 6.07, 43.49], [-9.59, 4.65, 43.49], [-8.27, 12.3, 41.8], [-11.46, 8.83, 41.8], [-7.76, 10.51, 41.8], [-11.15, 6.96, 41.8], [-8.61, 9.73, 40.11], [-10.03, 6.79, 40.11], [4.09, 6.07, 40.11], [-9.59, 4.65, 40.11], [-8.27, 12.3, 38.42], [-11.46, 8.83, 38.42], [-7.76, 10.51, 38.42], [-11.15, 6.96, 38.42], [-8.61, 9.73, 36.73], [-10.03, 6.79, 36.73], [4.09, 6.07, 36.73], [-9.59, 4.65, 36.73], [-8.27, 12.3, 35.03], [-11.46, 8.83, 35.04], [-7.76, 10.51, 35.04], [-11.15, 6.96, 35.04], [-8.62, 9.78, 33.3], [-10.05, 6.81, 33.33], [4.09, 6.08, 33.33], [-9.63, 4.68, 33.41], [-8.28, 12.37, 31.61], [-11.4, 8.87, 31.67], [-7.76, 10.57, 31.56], [-11.12, 6.99, 31.57], [-8.58, 9.71, 29.9], [-10.02, 6.55, 29.93], [3.99, 6.36, 30.02], [-9.36, 4.67, 30.31], [-1.41, 9.1, 48.26], [-4.99, 5.5, 48.27], [-1.19, 7.37, 48.59], [-4.46, 3.82, 48.56], [-2.0, 6.55, 46.91], [-3.35, 3.61, 46.9], [-2.55, 9.29, 46.81], [-2.98, 1.48, 46.83], [-1.61, 9.12, 45.14], [-4.82, 5.64, 45.15], [-1.13, 7.31, 45.2], [-4.49, 3.78, 45.19], [-1.96, 6.54, 43.49], [-3.39, 3.6, 43.49], [-2.56, 9.26, 43.49], [-2.95, 1.46, 43.49], [-1.62, 9.11, 41.8], [-4.81, 5.64, 41.8], [-1.12, 7.32, 41.8], [-4.5, 3.77, 41.8], [-1.96, 6.54, 40.11], [-3.39, 3.6, 40.11], [-2.56, 9.26, 40.11], [-2.95, 1.46, 40.11], [-1.62, 9.11, 38.42], [-4.81, 5.64, 38.42], [-1.12, 7.32, 38.42], [-4.5, 3.77, 38.42], [-1.96, 6.54, 36.73], [-3.39, 3.6, 36.73], [-2.56, 9.26, 36.73], [-2.95, 1.46, 36.73], [-1.62, 9.11, 35.03], [-4.81, 5.64, 35.04], [-1.12, 7.32, 35.04], [-4.5, 3.77, 35.04], [-1.99, 6.53, 33.38], [-3.41, 3.64, 33.3], [-2.6, 9.25, 33.41], [-2.95, 1.51, 33.34], [-1.67, 9.06, 31.75], [-4.86, 5.69, 31.67], [-1.12, 7.29, 31.7], [-4.61, 3.81, 31.62], [-2.08, 6.61, 30.03], [-3.51, 3.82, 29.91], [-2.72, 9.05, 30.2], [-3.03, 1.67, 29.99], [-6.95, 7.51, 48.26], [-6.1, 10.29, 48.27], [-6.72, 5.77, 48.59], [-5.57, 8.61, 48.56], [-7.54, 4.95, 46.91], [-4.45, 8.4, 46.9], [-8.09, 7.7, 46.81], [-4.08, 6.26, 46.83], [-7.14, 7.52, 45.14], [-5.93, 10.42, 45.15], [-6.67, 5.72, 45.2], [-5.59, 8.57, 45.19], [-7.5, 4.95, 43.49], [-4.49, 8.39, 43.49], [-8.09, 7.66, 43.49], [-4.06, 6.24, 43.49], [-7.16, 7.52, 41.8], [-5.92, 10.43, 41.8], [-6.66, 5.73, 41.8], [-5.61, 8.56, 41.8], [-7.5, 4.95, 40.11], [-4.49, 8.39, 40.11], [-8.09, 7.66, 40.11], [-4.06, 6.24, 40.11], [-7.16, 7.52, 38.42], [-5.92, 10.43, 38.42], [-6.66, 5.73, 38.42], [-5.61, 8.56, 38.42], [-7.5, 4.95, 36.73], [-4.49, 8.39, 36.73], [-8.09, 7.66, 36.73], [-4.06, 6.24, 36.73], [-7.16, 7.52, 35.03], [-5.92, 10.43, 35.04], [-6.66, 5.73, 35.04], [-5.61, 8.56, 35.04], [-7.53, 4.94, 33.35], [-4.51, 8.38, 33.33], [-8.12, 7.68, 33.34], [-4.08, 6.26, 33.34], [-7.21, 7.48, 31.65], [-5.92, 10.44, 31.76], [-6.69, 5.72, 31.66], [-5.68, 8.56, 31.64], [-7.39, 4.73, 30.01], [-4.62, 8.55, 29.93], [-8.21, 7.63, 29.98], [-4.15, 6.37, 30.0], [-0.3, 4.32, 48.26], [0.55, 7.1, 48.27], [-0.08, 2.58, 48.59], [1.08, 5.42, 48.56], [-0.9, 1.76, 46.91], [2.19, 5.21, 46.9], [-1.44, 4.51, 46.81], [-10.73, 9.45, 46.83], [-0.5, 4.33, 45.14], [0.72, 7.23, 45.15], [-0.02, 2.53, 45.2], [1.05, 5.38, 45.19], [-0.86, 1.76, 43.49], [2.15, 5.2, 43.49], [-1.45, 4.47, 43.49], [-10.7, 9.43, 43.49], [-0.51, 4.33, 41.8], [0.73, 7.24, 41.8], [-0.01, 2.54, 41.8], [1.04, 5.37, 41.8], [-0.86, 1.76, 40.11], [2.15, 5.2, 40.11], [-1.45, 4.47, 40.11], [-10.7, 9.43, 40.11], [-0.51, 4.33, 38.42], [0.73, 7.24, 38.42], [-0.01, 2.54, 38.42], [1.04, 5.37, 38.42], [-0.86, 1.76, 36.73], [2.15, 5.2, 36.73], [-1.45, 4.47, 36.73], [-10.7, 9.43, 36.73], [-0.51, 4.33, 35.03], [0.73, 7.24, 35.04], [-0.01, 2.54, 35.04], [1.04, 5.37, 35.04], [-0.86, 1.79, 33.34], [2.15, 5.22, 33.33], [-1.46, 4.48, 33.44], [-10.71, 9.46, 33.39], [-0.53, 4.39, 31.78], [0.71, 7.28, 31.66], [0.01, 2.59, 31.62], [1.03, 5.43, 31.62], [-0.95, 2.04, 29.94], [2.2, 5.21, 29.96], [-1.77, 4.55, 30.44], [-10.52, 9.68, 30.26]], "largest_force_eV_per_A": 0.042}, "notes_on_the_results": {"warnings": ["Alone, the slab of ScAlN₂ has states deep in its gap, as a face that isn't fully reconstructed does. Its bare levels, the dipole and the work may therefore be far from a real surface's, and so may the line-up where the crystals hardly bond.", "The joined cell has rearranged, moving an atom of Cd in CdZnTe₂ by 1.6 Å, and another search could end elsewhere."]}, "run_times": ["structure search with the learned potential PET-MAD and D3 (272 atoms): 812 s on 16 vCPUs (AMD EPYC).", "r²SCAN+rVV10 potentials and edges of a bulk crystal in our DFT code, 2 runs (4 to 8 atoms): 4 to 5 s each on 16 vCPUs (AMD EPYC).", "HSE06 band edges of a bulk crystal in our DFT code, 2 runs (4 to 8 atoms): 5 to 8 s each on 16 vCPUs (AMD EPYC).", "r²SCAN+rVV10 relaxation of a slab in our DFT code, 7 runs (80 to 272 atoms): 71 to 2,482 s each on 16 vCPUs (Intel Xeon).", "r²SCAN+rVV10 single point of a slab in our DFT code, 3 runs (272 atoms): 328 to 1,192 s each on 60 vCPUs (Intel Xeon).", "r²SCAN+rVV10 single point of a slab in our DFT code, 4 runs (80 to 192 atoms): 105 to 160 s each on 16 vCPUs (Intel Xeon)."]}